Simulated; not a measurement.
{"material": "I4/mmm NbGa₃(101) on I-42d SiO₂(100)", "family": "metals on semiconductors and insulators", "design": {"substrate": "SiO2 I-42d", "film": "NbGa3", "fit": 1}, "method": "One abrupt interface between two stoichiometric slabs in vacuum, at 0 K, with the film strained to the substrate. Indices are on the axes of each space group's standard setting. Each crystal was relaxed beforehand in r²SCAN+rVV10 in VASP. The learned potential PET-MAD ranked its faces and endings, and with D3 chose the arrangement, and but for magnetic metals and some other magnets set the film's thinning and inner displacements and each slab's far face, which DFT holds as they are. r²SCAN+rVV10 in our DFT code (PAW, 480 eV, dipole correction) relaxed up to 6 Å on each side of the interface, and the same atoms of each slab alone, for up to three pairs of endings. The values are those of the pair with the highest work of separation less the cost of its two cuts, which is the potential's less what the bare slabs gain in DFT. That pair's bare substrate is then looked up in a table, made once beforehand, of the slabs that this library's calculations relaxed for the same cut of that face. The lowest in the same cell and on the same k-mesh is taken, unless one on another mesh, or in a smaller cell that tiles this one, is clearly lower. Any with more paired anions is passed over. The table's slab is run as it stands, in this cell and on this k-mesh, and here it's 1.08 J/m² lower than the search's own. So the work of separation, the substrate's bare levels and the dipole are that slab's. The bare film is the search's own, and may not be its lowest. The field that carries the joined cell's band edges to the interface is still fitted with the search's own slab. Band edges are those of the unstrained bulk crystals in HSE06, plus any spin–orbit shift, lined up by the atoms' potentials in each slab's middle, and followed to the interface along any field there.", "check_against_measurements": {"summary": "The barriers were compared with published measurements on 249 pairs, whatever face was measured and with a pair's two barriers related by its measured gap, and were 0.45 eV off for electrons and 0.53 for holes (root mean square), with the largest misses on wide gaps. Their differences between two substrates under one metal beat predicting none, though for electrons only narrowly without the gaps of over 5 eV, but those between two metals on one substrate didn't: they were 0.44 eV off against 0.38, though 70% of those measured at 0.2 eV or more had the right sign. The works were compared with those of 62 pairs, mostly from liquid drops on ceramics or glass and then raised by 28% (the median by which the solid metals' calculated surface energies exceed their liquids' measured surface tensions), and were 0.76 J/m² too high on average, most of all on nitrides, SiC and diamond, and their differences were worse than predicting none (1.04 against 0.54 J/m²). The dipole is unchecked. Where two metals' barriers were calculated to differ by 0.65 eV or more, the measured difference was typically a third of that, so a ranking of metals is the calculation's, and may not hold in real contacts. The 25 electron barriers that were calculated at 0.6 eV or less, with 1.5 eV or more for holes, were 0.5 eV too low on average. About a fifth of the library was added after this comparison: most of its magnets, ordered alloys and semimetals, every crystal of over 24 atoms, and those with Pr, Nd or a noble gas. Eleven electron barriers with those metals, seven of them Cr's, were then 0.77 eV off, or 0.43 without Cr on BN, which was 2.2 eV too low. Three more were stopped unfinished.", "properties": {"electron barrier": {"bar": "missed, with an error in a change of substrate of 0.63 eV, against a bar of 0.40 and 1.31 for predicting no change", "least_change_taken_as_resolved": "0.65 eV"}, "hole barrier": {"bar": "missed, with an error in a change of substrate of 0.80 eV, against a bar of 0.40 and 1.71 for predicting no change", "least_change_taken_as_resolved": "0.8 eV"}}, "failed": {"a barrier's change between two metals on one substrate": "an error of 0.44 eV, against a bar of 0.40 and 0.38 for predicting no change", "work of separation": "an error in a change of 1.04 J/m², against a bar of 0.45 and 0.54 for predicting no change"}}, "known_limit": "Against measurements of liquid metals on crystals with a gap, this method's works of separation did worse than predicting no change. They are those of ideal, clean faces, and can be many times the measured ones, above all on diamond, SiC and nitrides. Our DFT code often warns that a k-mesh, which is shifted off Γ, lacks the crystal's symmetry. For 107 bulk crystals with that warning, the HSE06 gaps were within 0.1 eV of VASP's. Its effect on the slabs is untested.", "warnings": ["Nothing tests how far the two crystals would react in time, or whether this interface could be grown. Other faces, endings or oxygen contents can give very different values."], "caution": "Some of these results are doubtful; see the notes after them.", "substrate": {"formula": "SiO2", "space_group": "I-42d", "lattice_lengths_A": [4.886, 4.886, 7.298], "face": "(100)", "cells_in_the_ending": 1, "outer_planes_before_relaxing": "O, O at 0.7 Å, Si₂ at 1.2 Å, O at 1.7 Å (the cut goes through a plane of O₂, and leaves it partly filled, with O)", "on_the_relaxed_bare_face": "each element's outermost atom lies at a depth of 0.0 Å for O and 1.0 Å for Si", "hse06_gap_eV": 7.83, "r2scan_rvv10_gap_without_spin_orbit_coupling_eV": 6.53, "spin_orbit_coupling_included": false, "bare_ionisation_energy_eV": 9.79, "bare_electron_affinity_eV": 1.96}, "film": {"formula": "NbGa3", "space_group": "I4/mmm", "lattice_lengths_A": [3.779, 3.779, 8.69], "face": "(101)", "cells_in_the_ending": 1, "outer_planes_before_relaxing": "Ga, Nb at 0.9 Å, Ga at 1.7 Å, Ga at 2.6 Å", "on_the_relaxed_bare_face": "each element's outermost atom lies at a depth of 0.0 Å for Ga and 1.0 Å for Nb", "note": "The lattice lengths are the unstrained crystal's, and the bare levels the strained film's.", "bare_work_function_eV": 4.55}, "fit": "4 cells of NbGa₃(101) on 2 of SiO₂(100), with [010] along [001], in 71.3 Å² and 160 atoms; the film is strained by +3.1% and −3.4% in the plane and +0.8% along its normal", "values": {"electron_barrier_eV": 2.93, "hole_barrier_eV": 4.89, "work_of_separation_J_per_m2": 0.99, "shortest_distance_across_A": 1.97, "interface_dipole_eV": -0.34}, "standard_errors": {}, "definitions": {"electron_barrier_eV": "The substrate's conduction edge less the Fermi level.", "hole_barrier_eV": "The Fermi level less the substrate's valence edge.", "work_of_separation_J_per_m2": "The energy to part the interface into two relaxed slabs, with the film still strained.", "shortest_distance_across_A": "The shortest distance between an atom of the substrate and one of the film.", "interface_dipole_eV": "How far joining raises the film's levels against the substrate's, from where a common vacuum level puts them."}, "search": ["the learned potential PET-MAD, with D3's dispersion, relaxed 32 placings of 2 pairs of endings, and has a work of separation of 2.09 J/m² for this one, against its own bare slabs", "SiO₂ ends, before relaxing and in one cell of its face, in O, O at 0.7 Å, Si₂ at 1.2 Å, O at 1.7 Å (the cut goes through a plane of O₂, and leaves it partly filled, with O)", "NbGa₃ ends, before relaxing and in one cell of its face, in Ga, Nb at 0.9 Å, Ga at 1.7 Å, Ga at 2.6 Å"], "other_endings": ["with NbGa₃ ending in Ga, Ga at 0.9 Å, Nb at 1.7 Å, Ga at 2.6 Å, the search's own cells rank 0.09 J/m² behind in the same DFT, and that pair was taken no further"], "bonding": "shortest distance across 1.97 Å (Ga–O, the film's atom first); contacts within 1.17 times their covalent radii and 0.7 Å of both atoms' shortest: Ga–O 2.8 per nm² at 1.97–2.16 Å, Nb–O 4.2 per nm² at 2.10–2.53 Å, Ga–Si 2.8 per nm² at 2.34–2.51 Å, Nb–Si 1.4 per nm² at 3.19 Å", "structure": {"cell_A": [[0.0, 7.298, 0.0], [-9.771, 0.0, 0.0], [0.0, 0.0, 48.0]], "symbols": "O O Si Si O O O O Si Si O O O O Si Si O O O O Si Si O O O O Si Si O O O O Si Si O O O O Si Si O O O O Si Si O O O O Si Si O O O O Si Si O O O O Si Si O O O O Si Si O O O O Si Si O O O O Si Si O O O O Si Si O O O O Si Si O O Ga Ga Nb Ga Ga Ga Nb Ga Ga Ga Nb Ga Ga Ga Nb Ga Ga Ga Nb Ga Ga Ga Nb Ga Ga Ga Nb Ga Ga Ga Nb Ga Ga Ga Nb Ga Ga Ga Nb Ga Ga Ga Nb Ga Ga Ga Nb Ga Ga Ga Nb Ga Ga Ga Nb Ga Ga Ga Nb Ga Ga Ga Nb Ga", "substrate_atoms": 96, "positions_from_the_learned_potential_A": [[-0.8, 0.76, 7.3], [-3.82, 2.74, 7.98], [-5.05, 1.63, 8.36], [-2.72, 3.28, 8.94], [-1.26, 2.75, 9.09], [-3.02, 4.59, 9.76], [-4.34, 1.02, 9.74], [-1.14, 6.36, 10.42], [-2.4, 5.53, 10.97], [-9.73, 0.05, 10.92], [-3.59, 6.47, 11.46], [-0.53, 0.91, 12.17], [-1.92, 4.55, 12.16], [-3.66, 2.74, 12.86], [-0.0, 1.82, 13.39], [-2.44, 3.65, 13.39], [-1.22, 2.74, 13.92], [-2.97, 4.56, 14.61], [-4.36, 0.91, 14.61], [-1.22, 6.39, 15.31], [-2.44, 5.47, 15.83], [-4.89, 0.0, 15.83], [-3.66, 6.39, 16.36], [-0.53, 0.91, 17.06], [-1.92, 4.56, 17.06], [-3.66, 2.74, 17.75], [-0.0, 1.82, 18.28], [-2.44, 3.65, 18.28], [-1.22, 2.74, 18.8], [-2.97, 4.56, 19.5], [-4.36, 0.91, 19.5], [-1.22, 6.39, 20.19], [-2.44, 5.47, 20.72], [-4.89, 0.0, 20.72], [-3.67, 6.37, 21.24], [-0.49, 0.96, 21.94], [-1.89, 4.63, 21.95], [-3.46, 2.62, 22.58], [-0.04, 1.78, 23.25], [-2.37, 3.67, 23.13], [-1.04, 2.97, 23.64], [-2.99, 4.52, 24.37], [-4.07, 0.91, 24.44], [-0.73, 5.62, 25.19], [-2.2, 5.08, 25.66], [-4.45, 7.28, 25.72], [-3.07, 6.42, 26.2], [-2.05, 3.91, 26.79], [-5.68, 0.76, 7.3], [-8.7, 2.74, 7.98], [-0.17, 1.63, 8.36], [-7.6, 3.28, 8.94], [-6.15, 2.75, 9.09], [-7.91, 4.59, 9.76], [-9.23, 1.02, 9.74], [-6.03, 6.36, 10.42], [-7.28, 5.53, 10.97], [-4.84, 0.05, 10.92], [-8.48, 6.47, 11.46], [-5.41, 0.91, 12.17], [-6.8, 4.55, 12.16], [-8.55, 2.74, 12.86], [-4.89, 1.82, 13.39], [-7.33, 3.65, 13.39], [-6.11, 2.74, 13.92], [-7.86, 4.56, 14.61], [-9.24, 0.91, 14.61], [-6.11, 6.39, 15.31], [-7.33, 5.47, 15.83], [0.0, 0.0, 15.83], [-8.55, 6.39, 16.36], [-5.41, 0.91, 17.06], [-6.8, 4.56, 17.06], [-8.55, 2.74, 17.75], [-4.89, 1.82, 18.28], [-7.33, 3.65, 18.28], [-6.11, 2.74, 18.8], [-7.86, 4.56, 19.5], [-9.24, 0.91, 19.5], [-6.11, 6.39, 20.19], [-7.33, 5.47, 20.72], [0.0, 0.0, 20.72], [-8.54, 6.39, 21.26], [-5.34, 0.85, 22.02], [-6.89, 4.45, 21.92], [-8.34, 2.41, 23.01], [-4.68, 1.75, 23.18], [-7.17, 3.51, 23.21], [-5.83, 2.74, 23.7], [-7.53, 4.46, 24.46], [-0.25, 0.82, 24.53], [-5.5, 6.16, 25.13], [-7.0, 5.61, 25.42], [-9.65, 6.98, 25.57], [-8.05, 6.81, 25.31], [-6.95, 5.08, 26.96], [-9.32, 5.18, 40.7], [-1.31, 3.36, 40.07], [-3.22, 5.19, 39.07], [-0.38, 5.19, 38.16], [-2.41, 3.36, 37.35], [-9.34, 3.36, 36.46], [-1.6, 5.19, 35.58], [-8.54, 5.19, 34.7], [-0.83, 3.36, 33.83], [-2.84, 5.19, 32.95], [-0.01, 5.2, 32.13], [-2.05, 3.36, 31.18], [-9.08, 3.36, 30.4], [-1.22, 5.21, 29.4], [-3.31, 6.92, 28.6], [-0.26, 3.42, 27.66], [-4.44, 3.36, 40.7], [-6.2, 1.54, 40.07], [-8.1, 3.36, 39.07], [-5.26, 3.36, 38.16], [-7.29, 1.54, 37.35], [-4.45, 1.54, 36.46], [-6.49, 3.36, 35.58], [-3.65, 3.37, 34.7], [-5.71, 1.54, 33.83], [-7.74, 3.36, 32.95], [-4.87, 3.34, 32.11], [-6.92, 1.52, 31.2], [-4.18, 1.52, 30.23], [-6.14, 3.27, 29.41], [-8.16, 5.13, 28.72], [-5.35, 1.43, 27.58], [-9.32, 1.53, 40.7], [-1.31, 7.01, 40.07], [-3.22, 1.54, 39.07], [-0.38, 1.54, 38.16], [-2.41, 7.01, 37.35], [-9.34, 7.01, 36.46], [-1.6, 1.54, 35.58], [-8.54, 1.54, 34.7], [-0.83, 7.01, 33.83], [-2.85, 1.54, 32.94], [-0.01, 1.53, 32.11], [-2.03, 7.04, 31.15], [-9.0, 7.01, 30.36], [-1.33, 1.6, 29.3], [-3.28, 3.45, 28.63], [-0.36, 7.1, 27.88], [-4.44, 7.01, 40.7], [-6.2, 5.19, 40.07], [-8.1, 7.01, 39.07], [-5.26, 7.01, 38.16], [-7.29, 5.19, 37.35], [-4.45, 5.19, 36.46], [-6.49, 7.01, 35.58], [-3.65, 7.01, 34.7], [-5.71, 5.19, 33.83], [-7.73, 7.0, 32.96], [-4.88, 7.02, 32.11], [-6.89, 5.18, 31.17], [-4.09, 5.19, 30.41], [-6.15, 7.02, 29.38], [-8.19, 1.58, 28.71], [-5.21, 5.03, 27.83]], "relaxed_positions_A": [[-0.8, 0.76, 7.3], [-3.82, 2.74, 7.98], [-5.05, 1.63, 8.36], [-2.72, 3.28, 8.94], [-1.26, 2.75, 9.09], [-3.02, 4.59, 9.76], [-4.34, 1.02, 9.74], [-1.14, 6.36, 10.42], [-2.4, 5.53, 10.97], [-9.73, 0.05, 10.92], [-3.59, 6.47, 11.46], [-0.53, 0.91, 12.17], [-1.92, 4.55, 12.16], [-3.66, 2.74, 12.86], [0.0, 1.82, 13.39], [-2.44, 3.65, 13.39], [-1.22, 2.74, 13.92], [-2.97, 4.56, 14.61], [-4.36, 0.91, 14.61], [-1.22, 6.39, 15.31], [-2.44, 5.47, 15.83], [-4.89, 0.0, 15.83], [-3.66, 6.39, 16.36], [-0.53, 0.91, 17.06], [-1.92, 4.56, 17.06], [-3.66, 2.74, 17.75], [0.0, 1.82, 18.28], [-2.44, 3.65, 18.28], [-1.22, 2.74, 18.8], [-2.97, 4.56, 19.5], [-4.36, 0.91, 19.5], [-1.22, 6.39, 20.19], [-2.44, 5.47, 20.72], [-4.89, 0.0, 20.72], [-3.67, 6.37, 21.23], [-0.48, 0.95, 21.94], [-1.89, 4.62, 21.94], [-3.45, 2.59, 22.54], [-0.03, 1.78, 23.26], [-2.38, 3.66, 23.11], [-1.02, 2.99, 23.61], [-3.03, 4.49, 24.34], [-4.08, 0.93, 24.44], [-0.8, 5.63, 25.13], [-2.25, 5.1, 25.63], [-4.48, 7.31, 25.73], [-3.11, 6.43, 26.15], [-2.09, 3.92, 26.75], [-5.68, 0.76, 7.3], [-8.7, 2.74, 7.98], [-0.17, 1.63, 8.36], [-7.6, 3.28, 8.94], [-6.15, 2.75, 9.09], [-7.91, 4.59, 9.76], [-9.23, 1.02, 9.74], [-6.03, 6.36, 10.42], [-7.28, 5.53, 10.97], [-4.84, 0.05, 10.92], [-8.48, 6.47, 11.46], [-5.41, 0.91, 12.17], [-6.8, 4.55, 12.16], [-8.55, 2.74, 12.86], [-4.89, 1.82, 13.39], [-7.33, 3.65, 13.39], [-6.11, 2.74, 13.92], [-7.86, 4.56, 14.61], [-9.24, 0.91, 14.61], [-6.11, 6.39, 15.31], [-7.33, 5.47, 15.83], [0.0, 0.0, 15.83], [-8.55, 6.39, 16.36], [-5.41, 0.91, 17.06], [-6.8, 4.56, 17.06], [-8.55, 2.74, 17.75], [-4.89, 1.82, 18.28], [-7.33, 3.65, 18.28], [-6.11, 2.74, 18.8], [-7.86, 4.56, 19.5], [-9.24, 0.91, 19.5], [-6.11, 6.39, 20.19], [-7.33, 5.47, 20.72], [0.0, 0.0, 20.72], [-8.54, 6.39, 21.25], [-5.34, 0.85, 22.01], [-6.9, 4.45, 21.91], [-8.33, 2.4, 23.0], [-4.67, 1.75, 23.18], [-7.17, 3.51, 23.21], [-5.82, 2.76, 23.67], [-7.53, 4.47, 24.45], [-0.26, 0.86, 24.55], [-5.54, 6.22, 25.1], [-7.02, 5.63, 25.42], [-9.7, 6.96, 25.57], [-8.1, 6.8, 25.31], [-6.95, 5.08, 26.94], [-9.22, 5.14, 40.71], [-1.21, 3.32, 40.08], [-3.11, 5.14, 39.08], [-0.27, 5.15, 38.18], [-2.3, 3.32, 37.36], [-9.23, 3.32, 36.48], [-1.49, 5.15, 35.59], [-8.43, 5.15, 34.72], [-0.72, 3.32, 33.84], [-2.75, 5.16, 32.96], [0.08, 5.16, 32.12], [-2.0, 3.33, 31.18], [-9.06, 3.31, 30.38], [-1.17, 5.18, 29.4], [-3.26, 6.85, 28.64], [-0.2, 3.4, 27.66], [-4.33, 3.32, 40.71], [-6.09, 1.5, 40.08], [-8.0, 3.32, 39.08], [-5.16, 3.32, 38.18], [-7.18, 1.5, 37.36], [-4.35, 1.5, 36.48], [-6.38, 3.32, 35.59], [-3.55, 3.32, 34.72], [-5.6, 1.5, 33.84], [-7.65, 3.32, 32.96], [-4.79, 3.29, 32.1], [-6.85, 1.49, 31.21], [-4.14, 1.49, 30.14], [-6.1, 3.27, 29.4], [-8.09, 5.05, 28.71], [-5.49, 1.38, 27.58], [-9.22, 1.49, 40.71], [-1.21, 6.97, 40.08], [-3.11, 1.5, 39.08], [-0.27, 1.5, 38.18], [-2.3, 6.97, 37.36], [-9.23, 6.97, 36.48], [-1.49, 1.5, 35.59], [-8.43, 1.5, 34.72], [-0.72, 6.97, 33.84], [-2.76, 1.5, 32.94], [0.08, 1.48, 32.11], [-2.0, 7.01, 31.15], [-9.0, 6.97, 30.31], [-1.32, 1.59, 29.27], [-3.18, 3.5, 28.55], [-0.36, 7.11, 27.87], [-4.33, 6.96, 40.71], [-6.09, 5.15, 40.08], [-8.0, 6.97, 39.08], [-5.16, 6.97, 38.18], [-7.18, 5.15, 37.36], [-4.35, 5.15, 36.48], [-6.38, 6.97, 35.59], [-3.55, 6.97, 34.72], [-5.6, 5.14, 33.84], [-7.64, 6.97, 32.96], [-4.79, 6.99, 32.12], [-6.86, 5.12, 31.22], [-4.08, 5.15, 30.42], [-6.13, 6.95, 29.43], [-8.12, 1.52, 28.75], [-5.2, 5.04, 27.85]], "largest_force_eV_per_A": 0.078}, "notes_on_the_results": {"warnings": ["Alone, the slab of SiO₂ has states deep in its gap, as a face that isn't fully reconstructed does. Its bare levels, the dipole and the work may therefore be far from a real surface's, and so may the line-up where the crystals hardly bond.", "Alone, the slab of SiO₂ has rearranged, moving an atom of O by 2.1 Å. Its bare levels are that slab's, and the work is measured against it.", "The method joins the film to the table's slab again only where under 0.5 J/m² of work is left, so this joined cell is the search's own, and may not be the lowest. A lower one would have a higher work, and could have another line-up and dipole.", "The comparison with measurements had each search's own bare slabs and joined cell, so it doesn't test a work that is found this way."]}, "run_times": ["structure search with the learned potential PET-MAD and D3 (160 atoms): 388 s on 16 vCPUs (AMD EPYC).", "r²SCAN+rVV10 potentials and edges of a bulk crystal in our DFT code (6 atoms): 6 s on 16 vCPUs (AMD EPYC).", "HSE06 band edges of a bulk crystal in our DFT code (6 atoms): 8 s on 16 vCPUs (AMD EPYC).", "r²SCAN+rVV10 relaxation of a slab in our DFT code, 5 runs (64 to 160 atoms): 98 to 661 s each on 16 vCPUs (Intel Xeon).", "r²SCAN+rVV10 single point of a slab in our DFT code, 2 runs (160 atoms): 319 to 337 s each on 60 vCPUs (Intel Xeon).", "r²SCAN+rVV10 single point of a slab in our DFT code, 3 runs (64 to 96 atoms): 116 to 146 s each on 16 vCPUs (Intel Xeon).", "r²SCAN+rVV10 single point of the table's slab in our DFT code (96 atoms): 311 s on 16 vCPUs (Intel Xeon).", "HSE06 band edges of SiO₂, at listed points and over the zone, in our DFT code (6 atoms): 9 s on 16 vCPUs (AMD EPYC)."]}